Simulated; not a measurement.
{"series": "Diffusion of Zn along the Σ5 (001) twist boundary of metals", "what_changes": "the host", "about": "These values are gathered from the members' own records, and the series may have further members that aren't given here. A pair of members is compared in the methods that have both. The methods disagree on it if two put it in opposite orders, each by more than any stated margin, and it's otherwise too close to tell if one is within that margin. Signs are counted likewise. A percentage is null where the mean size is within the margin. Agreement between methods doesn't show that they're right.", "quantities": [{"quantity": "activation energy in the easiest direction, in eV", "methods_and_checks": ["r²SCAN forms and saddles in the DFT code, from a learned potential's search, with the other methods as single points on those structures, scaled to their own lattices. They're at 0 K, with one defect in a small periodic cell. Each activation energy counts from the lowest state in its own cell, so a boundary that binds the mover can have a higher one than the crystal and still carry more. H, B, C, N and O were made to travel only as interstitials. This sort missed its lab check, of activation energies in metals. Differences between guests in one metal were off by 0.41 eV, or 148% of their measured size. Differences between metals' self-diffusion were off by 0.50 eV, or 54% of their measured size. Most guests' measurements are of the triple product, which includes segregation, and were compared with the route's top over the guest in the perfect crystal. The median of three of our higher-energy boundaries stood for a polycrystal. Each was taken in its easiest direction, though a real polycrystal needs the harder ones too."], "members": [{"member": "Cu (fcc)", "r²SCAN": 0.9, "PBEsol": 0.94, "RPBE": 0.74}, {"member": "Mo (bcc)", "r²SCAN": 2.42, "PBEsol": 2.51, "RPBE": 2.28}, {"member": "Rh (fcc)", "r²SCAN": 1.77, "PBEsol": 1.9, "RPBE": 1.61}, {"member": "Ir (fcc)", "r²SCAN": 2.44, "PBEsol": 2.52, "RPBE": 2.28}], "agreement": {"margin": 0.05, "all methods": {"on_each_member's_sign": {"agree": 4, "disagree": 0}, "on_each_pair's_order": {"agree": 5, "disagree": 0, "too_close_to_tell": 1}}, "PBEsol against r²SCAN": {"on_each_member's_sign": {"agree": 4, "disagree": 0}, "on_each_pair's_order": {"agree": 5, "disagree": 0, "too_close_to_tell": 1}, "mean_difference": 0.085, "mean_absolute_difference_as_percent_of_the_mean_size": 4.5, "mean_absolute_difference_in_changes_between_members_as_percent_of_their_mean_size": 5.3}, "RPBE against r²SCAN": {"on_each_member's_sign": {"agree": 4, "disagree": 0}, "on_each_pair's_order": {"agree": 5, "disagree": 0, "too_close_to_tell": 1}, "mean_difference": -0.155, "mean_absolute_difference_as_percent_of_the_mean_size": 8.2, "mean_absolute_difference_in_changes_between_members_as_percent_of_their_mean_size": 1.1}}}, {"quantity": "segregation energy of the lowest state, in eV (negative where it's bound)", "methods_and_checks": ["r²SCAN forms and saddles in the DFT code, from a learned potential's search, with the other methods as single points on those structures, scaled to their own lattices. They're at 0 K, with one defect in a small periodic cell. Each activation energy counts from the lowest state in its own cell, so a boundary that binds the mover can have a higher one than the crystal and still carry more. H, B, C, N and O were made to travel only as interstitials. This sort missed its lab check, of activation energies in metals. Differences between guests in one metal were off by 0.41 eV, or 148% of their measured size. Differences between metals' self-diffusion were off by 0.50 eV, or 54% of their measured size. Most guests' measurements are of the triple product, which includes segregation, and were compared with the route's top over the guest in the perfect crystal. The median of three of our higher-energy boundaries stood for a polycrystal. Each was taken in its easiest direction, though a real polycrystal needs the harder ones too."], "members": [{"member": "Cu (fcc)", "r²SCAN": -0.12, "PBEsol": -0.13, "RPBE": -0.11}, {"member": "Mo (bcc)", "r²SCAN": -0.56, "PBEsol": -0.48, "RPBE": -0.45}, {"member": "Rh (fcc)", "r²SCAN": -0.21, "PBEsol": -0.26, "RPBE": -0.21}, {"member": "Ir (fcc)", "r²SCAN": -0.33, "PBEsol": -0.35, "RPBE": -0.37}], "agreement": {"margin": 0.05, "all methods": {"on_each_member's_sign": {"agree": 4, "disagree": 0}, "on_each_pair's_order": {"agree": 6, "disagree": 0}}, "PBEsol against r²SCAN": {"on_each_member's_sign": {"agree": 4, "disagree": 0}, "on_each_pair's_order": {"agree": 6, "disagree": 0}, "mean_difference": 0.0, "mean_absolute_difference_as_percent_of_the_mean_size": 13.1, "mean_absolute_difference_in_changes_between_members_as_percent_of_their_mean_size": 27.8}, "RPBE against r²SCAN": {"on_each_member's_sign": {"agree": 4, "disagree": 0}, "on_each_pair's_order": {"agree": 6, "disagree": 0}, "mean_difference": 0.02, "mean_absolute_difference_as_percent_of_the_mean_size": 13.1, "mean_absolute_difference_in_changes_between_members_as_percent_of_their_mean_size": 31.9}}}, {"quantity": "activation energy in the easiest direction less the perfect crystal's, in eV", "methods_and_checks": ["r²SCAN forms and saddles in the DFT code, from a learned potential's search, with the other methods as single points on those structures, scaled to their own lattices. They're at 0 K, with one defect in a small periodic cell. Each activation energy counts from the lowest state in its own cell, so a boundary that binds the mover can have a higher one than the crystal and still carry more. H, B, C, N and O were made to travel only as interstitials. This sort missed its lab check, of activation energies in metals. Differences between guests in one metal were off by 0.41 eV, or 148% of their measured size. Differences between metals' self-diffusion were off by 0.50 eV, or 54% of their measured size. Most guests' measurements are of the triple product, which includes segregation, and were compared with the route's top over the guest in the perfect crystal. The median of three of our higher-energy boundaries stood for a polycrystal. Each was taken in its easiest direction, though a real polycrystal needs the harder ones too."], "members": [{"member": "Cu (fcc)", "r²SCAN": -1.01, "PBEsol": -1.07, "RPBE": -0.9}, {"member": "Mo (bcc)", "r²SCAN": -1.94, "PBEsol": -1.67, "RPBE": -1.63}, {"member": "Rh (fcc)", "r²SCAN": -1.71, "PBEsol": -1.91, "RPBE": -1.63}, {"member": "Ir (fcc)", "r²SCAN": -1.67, "PBEsol": -1.91, "RPBE": -1.6}], "agreement": {"margin": 0.05, "all methods": {"on_each_member's_sign": {"agree": 4, "disagree": 0}, "on_each_pair's_order": {"agree": 3, "disagree": 2, "too_close_to_tell": 1}}, "PBEsol against r²SCAN": {"on_each_member's_sign": {"agree": 4, "disagree": 0}, "on_each_pair's_order": {"agree": 3, "disagree": 2, "too_close_to_tell": 1}, "mean_difference": -0.0575, "mean_absolute_difference_as_percent_of_the_mean_size": 12.2, "mean_absolute_difference_in_changes_between_members_as_percent_of_their_mean_size": 59.0}, "RPBE against r²SCAN": {"on_each_member's_sign": {"agree": 4, "disagree": 0}, "on_each_pair's_order": {"agree": 3, "disagree": 0, "too_close_to_tell": 3}, "mean_difference": 0.142, "mean_absolute_difference_as_percent_of_the_mean_size": 9.0, "mean_absolute_difference_in_changes_between_members_as_percent_of_their_mean_size": 26.5}}}, {"quantity": "activation energy of that mover's dilute flux in the easiest direction less the perfect crystal's, in eV (with the segregation energy counted)", "methods_and_checks": ["r²SCAN forms and saddles in the DFT code, from a learned potential's search, with the other methods as single points on those structures, scaled to their own lattices. They're at 0 K, with one defect in a small periodic cell. Each activation energy counts from the lowest state in its own cell, so a boundary that binds the mover can have a higher one than the crystal and still carry more. H, B, C, N and O were made to travel only as interstitials. This sort missed its lab check, of activation energies in metals. Differences between guests in one metal were off by 0.41 eV, or 148% of their measured size. Differences between metals' self-diffusion were off by 0.50 eV, or 54% of their measured size. Most guests' measurements are of the triple product, which includes segregation, and were compared with the route's top over the guest in the perfect crystal. The median of three of our higher-energy boundaries stood for a polycrystal. Each was taken in its easiest direction, though a real polycrystal needs the harder ones too."], "members": [{"member": "Cu (fcc)", "r²SCAN": -1.13, "PBEsol": -1.2, "RPBE": -1.01}, {"member": "Mo (bcc)", "r²SCAN": -2.5, "PBEsol": -2.15, "RPBE": -2.08}, {"member": "Rh (fcc)", "r²SCAN": -1.92, "PBEsol": -2.17, "RPBE": -1.85}, {"member": "Ir (fcc)", "r²SCAN": -1.99, "PBEsol": -2.26, "RPBE": -1.97}], "agreement": {"margin": 0.05, "all methods": {"on_each_member's_sign": {"agree": 4, "disagree": 0}, "on_each_pair's_order": {"agree": 4, "disagree": 1, "too_close_to_tell": 1}}, "PBEsol against r²SCAN": {"on_each_member's_sign": {"agree": 4, "disagree": 0}, "on_each_pair's_order": {"agree": 4, "disagree": 1, "too_close_to_tell": 1}, "mean_difference": -0.06, "mean_absolute_difference_as_percent_of_the_mean_size": 12.5, "mean_absolute_difference_in_changes_between_members_as_percent_of_their_mean_size": 48.8}, "RPBE against r²SCAN": {"on_each_member's_sign": {"agree": 4, "disagree": 0}, "on_each_pair's_order": {"agree": 6, "disagree": 0}, "mean_difference": 0.157, "mean_absolute_difference_as_percent_of_the_mean_size": 8.4, "mean_absolute_difference_in_changes_between_members_as_percent_of_their_mean_size": 29.9}}}]}